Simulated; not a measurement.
{"series": "Core-level shifts of the host's atoms around a guest on a site of O next to Zr on a site of Sc in bixbyite Sc₂O₃", "what_changes": "the guest and the charge, and with them at times the shape or the kind of site", "about": "These values are gathered from the members' own records, and the series may have further members that aren't given here. A pair of members is compared in the methods that have both. The methods disagree on it if two put it in opposite orders, each by more than any stated margin, and it's otherwise too close to tell if one is within that margin. Signs are counted likewise. A percentage is null where the mean size is within the margin. Agreement between methods doesn't show that they're right.", "quantities": [{"quantity": "the O 1s shift of any O that is bonded to H, or else of the defect's own O, or else of the one whose bonds it changes most, or if our count of bonds finds none, of the one within 5.5 Å that has the largest initial-state shift, against its own site in the perfect crystal (or, if it's on none, the mean of the sites), in eV", "methods_and_checks": ["Each is a ΔSCF shift in VASP, with a whole core hole, on r²SCAN's structure in a cell of 160 sites, and is positive for a higher binding energy. A small v is a vacancy. This method missed its lab check: r²SCAN's shifts of hosts' atoms were a mean 56% off those measured for the same bonds at surfaces, at interfaces and in films, mostly too large at charged defects and too small at neutral ones, and its shifts of guests were 89% off. That of Si–H in silicon had the wrong sign, and no metal's line was checked."], "members": [{"member": "F_O–Zr_Sc(-2)", "note": "The O is on or near a site of its own, 2.1 Å from the nearest part of the defect, and has 3 Sc at 2.05 to 2.21 Å and 1 Zr at 2.06 Å. The site of Sc that holds Zr is of kind 2 of 2, which has 6 O at 2.08 to 2.16 Å in the perfect crystal.", "r²SCAN": -0.31, "HSE06": -0.36, "PBEsol": -0.23}, {"member": "F_O–Zr_Sc(0)", "note": "The O is on or near a site of its own, 2.2 Å from the nearest part of the defect, and has 3 Sc at 2.13 to 2.17 Å, 1 Zr at 2.15 Å and 1 F at 2.76 Å. The site of Sc that holds Zr is of kind 2 of 2, which has 6 O at 2.08 to 2.16 Å in the perfect crystal. Another O's initial-state shift in r²SCAN is the other way, -0.20 eV against this one's +0.37.", "r²SCAN": 0.34, "HSE06": 0.33, "PBEsol": 0.33}, {"member": "N_O–Zr_Sc(0)", "note": "The O is on or near a site of its own, 2.1 Å from the nearest part of the defect, and has 1 Zr at 2.09 Å and 3 Sc at 2.13 to 2.20 Å. The site of Sc that holds Zr is of kind 2 of 2, which has 6 O at 2.08 to 2.16 Å in the perfect crystal.", "r²SCAN": 0.27, "HSE06": 0.28, "PBEsol": 0.25}], "agreement": {"margin": 0.1, "all methods": {"on_each_member's_sign": {"agree": 3, "disagree": 0}, "on_each_pair's_order": {"agree": 2, "disagree": 0, "too_close_to_tell": 1}}, "HSE06 against r²SCAN": {"on_each_member's_sign": {"agree": 3, "disagree": 0}, "on_each_pair's_order": {"agree": 2, "disagree": 0, "too_close_to_tell": 1}, "mean_difference": -0.0167, "mean_absolute_difference_as_percent_of_the_mean_size": 7.6, "mean_absolute_difference_in_changes_between_members_as_percent_of_their_mean_size": 9.2}, "PBEsol against r²SCAN": {"on_each_member's_sign": {"agree": 3, "disagree": 0}, "on_each_pair's_order": {"agree": 2, "disagree": 0, "too_close_to_tell": 1}, "mean_difference": 0.0167, "mean_absolute_difference_as_percent_of_the_mean_size": 12.0, "mean_absolute_difference_in_changes_between_members_as_percent_of_their_mean_size": 15.4}}}]}